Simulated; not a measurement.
{"property": "migration barrier, by several methods", "host": "GaP", "host_structure": "zinc-blende", "defect": "interstitial F", "charge": -1, "unpaired_electrons": 0, "definition": "The highest point of the lowest path that was found on which the guest can travel without end in at least one direction, counted from the defect's lowest form (a form is a relaxed local minimum), at a fixed charge and spin. As for diffusion in equilibrium, the path needn't pass through that form, though a guest that starts there has to get out of it first. The guest may take a host atom's site while that atom stays beside it (within 3.3 Å for the lowest form, unless the path has a lower one, and about 4.7 Å on the way, or 0.3 Å more in the larger cell). It leaves out the energy to form the defect, and any trapping at others. That path is r²SCAN's, for travel in all three dimensions. A rough first look in r²SCAN tried the charges +1 and −1. This one was taken as the lowest of those over part of the gap. It needn't be the stable one at a given Fermi level.", "in_every_method": "The structures are r²SCAN's, in fixed supercells on the host's r²SCAN lattice, and the other methods' values are at those. A method shares the doubts of those that it builds on. There is no zero-point, thermal or spin–orbit term, and the two functionals have no added dispersion term. The values are for supercells with no spin polarisation, and a state with opposite moments on two parts of the defect can be lower. A charged cell has a uniform background, and no correction, which would nearly cancel in a barrier.", "check_against_measurements": "The measured barriers were of guests and vacancies, mostly in silicon, all under 2.1 eV, and none of a halogen. RPA+ and CCSD(T) came no nearer than r²SCAN. The search can miss a lower form or path, which no later method would mend, and a measured barrier can include trapping or be along a harder direction.", "methods": [{"method": "r²SCAN", "program": "dft", "how": "Plane-wave PAW DFT, on the host's r²SCAN lattice, with the supercell fixed and all atoms free. Forms were relaxed from many starts and joined by climbing-image elastic bands, in r²SCAN at 420 eV, in 64 sites with 2×2×2 k-points. The search then went on from its low forms and hops in 216 sites with one mean-value k-point. In all it took 38 relaxations and 10 bands in r²SCAN. r²SCAN's barrier is from single points on the deciding structures, at 520 eV with 2×2×2 k-points. Those runs were made earlier, and aren't among the times below.", "known_error": "It missed 20 measured barriers in covalent semiconductors by 0.11 eV on average (at worst 0.75 too low).", "barrier_eV": 1.11}, {"method": "HSE06", "program": "dft", "how": "r²SCAN's value, plus the change from r²SCAN to HSE06 in self-consistent single points, in 64 sites at 520 eV with 2×2×2 k-points.", "known_error": "It missed 20 measured barriers in covalent semiconductors by 0.14 eV on average (at worst 0.76 too low).", "barrier_eV": 1.09}, {"method": "RPA+ on r²SCAN's orbitals", "program": "dft", "how": "r²SCAN's value, plus the change from r²SCAN to exact exchange with random-phase correlation and a local short-range correction, evaluated once on r²SCAN's orbitals. That is for the whole cell of 64 sites at 500 eV, without the cores' correlation, at the one k-point (½, ½, 0).", "known_error": "It missed 19 measured barriers in covalent semiconductors by 0.11 eV on average (at worst 0.78 too low). Another k-point moved its change by up to 0.24 eV in a test with a small gap, and by 0.03 or less in four others.", "barrier_eV": 1.13, "each_run_with_its_scf": ["16.8 minutes on 32 vCPUs, with 18 GiB", "16.1 minutes on 32 vCPUs, with 18 GiB"]}, {"method": "RPA+ on HSE06's orbitals", "program": "dft", "how": "HSE06's value, plus the change from HSE06 to exact exchange with random-phase correlation and a local short-range correction, evaluated once on HSE06's orbitals. That is for the whole cell of 64 sites at 500 eV, without the cores' correlation, at the one k-point (½, ½, 0).", "known_error": "It missed 20 measured barriers in covalent semiconductors by 0.11 eV on average (at worst 0.77 too low). Other k-points moved its change by up to 0.05 eV in five hops in Si and Ge.", "barrier_eV": 1.12, "each_run_with_its_scf": ["19.7 minutes on 32 vCPUs, with 23 GiB", "18.4 minutes on 32 vCPUs, with 23 GiB"]}, {"method": "CCSD(T) embedded in RPA+", "program": "dft", "how": "The value in RPA+ on HSE06's orbitals, plus the change when coupled cluster with singles, doubles and perturbative triples replaces it for 72 electrons on and around 1 F, 4 Ga and 3 P, in the same cell and at the same k-point. It keeps about 8 to 11 virtual natural orbitals for each occupied one, with an MP2 correction for more. The rest of the crystal stays in RPA+.", "known_error": "It missed 20 measured barriers in covalent semiconductors by 0.11 eV on average (at worst 0.73 too low). A larger region or more virtual orbitals moved it by up to 0.03 eV in five simple closed-shell hops.", "doubts": ["Some of these results are doubtful; see the notes after them."], "barrier_eV": 1.09, "each_run_with_its_scf_and_rpa": ["73.1 minutes on 32 vCPUs, with 42 GiB", "65.5 minutes on 32 vCPUs, with 42 GiB"], "notes_on_the_results": {"doubts": ["The region's orbitals weren't clearly set apart from the rest in both structures, so the two regions may not be alike."]}}], "warnings_in_those_runs": {"correlation_precision": "With these settings, the correlated method runs partly below double precision."}, "structures": {"about": "r²SCAN's places in the smaller cell, in Å, of the atoms near the change, at the minimum and then at the saddle, where like atoms are paired by nearness. The saddle needn't lie beside the minimum, so the arrows needn't show a single hop, and an atom's periodic image may be nearer to the guest than the place that is shown. A star marks CCSD(T)'s region.", "unit_cell_ang": [[5.451, 0.0, 0.0], [0.0, 5.451, 0.0], [0.0, 0.0, 5.451]], "supercell_ang": [[0.0, 0.0, 10.902], [10.902, 0.0, 0.0], [0.0, 10.902, 0.0]], "atoms": ["F* 0.00 0.00 0.00 → 0.93 -0.93 -0.92", "Ga* 1.31 -1.31 1.31 → 1.36 -1.36 1.27", "Ga* -1.31 -1.31 -1.31 → -1.27 -1.37 -1.36", "Ga* 1.31 1.31 -1.31 → 1.37 1.27 -1.37", "Ga* -1.31 1.31 1.31 → -1.36 1.36 1.36", "P* 0.00 -2.80 0.00 → -0.10 -2.87 0.10", "P* 2.80 0.00 0.00 → 2.87 0.10 0.10", "P* 0.00 0.00 -2.80 → -0.10 0.10 -2.86", "P -2.80 0.00 0.00 → -2.70 -0.01 -0.01", "P 0.00 2.80 0.00 → 0.01 2.70 -0.01", "P 0.00 0.00 2.80 → 0.01 -0.01 2.70", "P 2.72 -2.72 -2.72 → 2.68 -2.68 -2.68", "Ga 1.37 -4.11 -1.37 → 1.32 -4.09 -1.32", "Ga 4.11 -1.37 -1.37 → 4.09 -1.32 -1.32", "Ga 1.37 -1.37 -4.11 → 1.32 -1.32 -4.08"]}, "run_times": ["r²SCAN single point, in the DFT code, 2 runs (65 atoms): 16 to 17 s each on 16 vCPUs (AMD EPYC).", "HSE06 single point, in the DFT code, 2 runs (65 atoms): 110 to 121 s each on 16 vCPUs (AMD EPYC).", "RPA+ single point on r²SCAN's orbitals, in the DFT code, 2 runs (65 atoms): 965 to 1,008 s each on 32 vCPUs (AMD EPYC).", "RPA+ single point on HSE06's orbitals, in the DFT code, 2 runs (65 atoms): 1,104 to 1,183 s each on 32 vCPUs (AMD EPYC).", "CCSD(T) within RPA+ single point on HSE06's orbitals, in the DFT code, 2 runs (65 atoms): 3,934 to 4,386 s each on 32 vCPUs (AMD EPYC)."]}